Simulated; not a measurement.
{"formula": "Fr2LiGdBr6", "space_group": "Fm-3m", "property": "magnetic ordering temperature, exchange couplings and magnons", "method": {"name": "r²SCAN+rVV10 fit to collinear orders' energies, with a classical Monte Carlo", "program": "The DFT code and UppASD 6.0.2", "known_error": "Our tests had too few crystals with such spins to give its error."}, "notes": ["These values belong to the calculated collinear order, which may well not be the real one, and another order would have others.", "The couplings are from the energies of collinear orders, with the relaxed crystal held. 8 runs were made, in cells of up to 40 atoms. The k-meshes have 9 to 18 points.", "The model leaves out anisotropy, which can hold a collinear order against a small gain.", "The Curie–Weiss temperature is much rougher than an ordering temperature, and can have the wrong sign where couplings compete.", "A coupling's neighbours are the number of such pairs that an atom of its first site has, on average.", "With the same couplings, quantum spins S would have mean-field and Curie–Weiss temperatures (S + 1)/S times as large as these classical ones.", "The model leaves out the spins' dipolar energy, which matters where they order at a few kelvin.", "The values leave out spin–orbit coupling.", "The remaining notes are on the crystal's structure and ground state.", "Nearly all the compounds of Fr from which the hull is built are copies of like elements' compounds, so a missing competing phase is likelier than usual.", "The gap of a halide in r²SCAN+rVV10 is typically 25 to 35% too narrow, by our tests.", "With spin–orbit coupling a gap in r²SCAN+rVV10 is usually too narrow, so it needn't be nearer the real one than the gap without.", "r²SCAN+rVV10 can choose the wrong magnetic order, or give one to a crystal that really has none."], "caution": "Some of these results are doubtful; see the notes after them.", "values": {"curie_temperature_K": null, "mean_field_temperature_K": null, "curie_weiss_temperature_K": -0.6, "model_keeps_the_order": false, "magnon_bandwidth_meV": null, "mean_spins_with_what_they_induce_μB": {"Gd": 7.0}, "chief_couplings": [{"pair": "Gd–Gd", "distance_Å": 7.82, "neighbours": 12, "J_meV": -0.01}]}, "structure": {"cell": {"a": 11.064}, "sites": [["Fr", "8c", 0.25, 0.25, 0.25], ["Li", "4a", 0, 0, 0], ["Gd", "4b", 0.5, 0.5, 0.5], ["Br", "24e", 0.2465, 0, 0]], "relaxed_in": "r²SCAN+rVV10", "starting_structure": "a guess, made by putting other elements into another crystal's structure, with its cell estimated from like compounds, by learned potentials and a fit to DFT's volumes"}, "ground_state": {"method": "r²SCAN+rVV10", "program": "dft", "energy_above_hull_meV_per_atom": 0, "magnetic_order": "ferromagnetic", "kind_of_order_is_decided_in_this_method": false}, "notes_on_the_results": {"notes": ["They are fitted to E = −Σ J e·e over pairs of unit vectors, so a positive J favours parallel spins. There is 1 coupling, out to 7.8 Å, which takes in those of longer bonds. The fit misses the energies by 0.00 meV per spin, where those energies span 0.10 meV per spin. One of the orders lies 0.10 meV per spin below the calculated order.", "All of one atom's couplings add up to: Gd −0.16 meV.", "Cooled in UppASD, the model ends in a spiral or canted state, 0.10 meV per spin below this order. In that state the Gd–Gd pairs at 7.82 Å that are parallel in this order have a mean cosine of −0.33.", "In a classical Monte Carlo (UppASD) the cooled state orders at 0.07 K, against 0.20 K in mean field. Since that state isn't the collinear order that was calculated, neither of its temperatures is given as a value. In one direction its order has next to no stiffness, since its layers or chains are hardly coupled or since couplings cancel, and a lone layer or chain of such spins never quite orders. So the Monte Carlo's figure is only an estimate: the temperature at which the order spreads across the finite sample that was simulated, or across one of its layers. Whether and where the real crystal orders would depend on its anisotropy and on quantum fluctuations, which are left out.", "The remaining notes are on the crystal's structure and ground state.", "The magnetic order is undecided, since the lowest states are too close to rank with confidence. The spins lie 7.8 Å or more apart and hardly couple, so they would be paramagnetic at all but the lowest temperatures."]}, "run_times": {"this_property": ["r²SCAN+rVV10 single point, 4 runs (20 atoms, spin-polarised): from 2.0 min (18 k-points) to 4.8 min (16 k-points) on 4 vCPUs (Intel Xeon), summing to 13 min.", "r²SCAN+rVV10 single point, 4 runs (40 atoms, 9 k-points, spin-polarised): 62 s to 3.8 min each on 16 vCPUs (Intel Xeon), summing to 9.7 min.", "UppASD, classical Heisenberg Monte Carlo temperature scan with the model's ground state (1 spin and 6 couplings per cell, supercells of some thousands of spins): 34 s on 16 vCPUs (AMD EPYC).", "Together these used 3.6 vCPU-hours."]}}